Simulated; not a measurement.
{"material": "amorphous Si₅₉Ta₄₁ oxide", "family": "silicate, aluminate and oxynitride glasses", "design": {"Al": 0, "Mg": 0, "Sr": 0, "La": 0, "Y": 0, "Sc": 0, "Ta": 41, "Ti": 0, "nitrogen": 0}, "nominal_atomic_percent": {"Si": 18.41, "Ta": 12.79, "O": 68.8}, "method": "One small cell of this glass, which a learned potential quenched from the melt. r²SCAN in the DFT code relaxed the atoms without spin, in a cell whose volume the potential had set, and HSE06 was run on the result. A gap lies between a cell's highest filled and lowest empty levels at Γ, so tail and defect states count. The formation energy is from the elements' crystals and O₂ and N₂ molecules, with no correction. The quench is many orders of magnitude faster than any real melt's, and the glass has no hydrogen or pores, so a deposited film may be denser or lighter. This composition may crystallise or unmix when it is really melted.", "check_against_measurements": "None of these values has been checked against measurements.", "atoms_in_the_cell": {"O": 53, "Si": 14, "Ta": 10}, "shows_crystalline_order": false, "formation_energy_ev_per_atom": -2.938, "r2scan_gap_ev": 4.185, "hse06_gap_ev": 5.262, "relaxation": {"converged": true, "steps": 11, "energy_change_ev": -0.266, "largest_force_left_ev_per_angstrom": 0.051}, "structure_from_the_learned_potential": {"cubic_cell_side_angstrom": 10.696, "positions_angstrom": {"O": [[9.819, 10.57, 0.542], [3.751, 7.653, 1.553], [7.285, 6.429, 3.671], [0.411, 1.547, 2.107], [6.954, 4.598, 5.384], [1.781, 10.299, 3.251], [8.402, 1.528, 1.991], [3.542, 3.454, 5.308], [6.586, 8.511, 0.836], [1.367, 6.248, 1.733], [1.32, 5.008, 4.434], [3.708, 0.932, 5.715], [0.469, 7.413, 5.3], [4.058, 7.287, 7.456], [4.805, 10.446, 2.019], [4.803, 1.151, 8.131], [5.394, 8.453, 3.938], [2.635, 10.42, 7.82], [10.134, 1.512, 8.265], [9.785, 5.68, 3.404], [9.848, 2.444, 0.046], [3.922, 6.307, 4.841], [4.679, 6.057, 10.327], [10.571, 8.111, 0.259], [3.685, 4.833, 8.015], [7.491, 2.653, 6.942], [8.479, 8.969, 9.651], [6.302, 7.702, 9.012], [6.731, 2.321, 9.418], [2.646, 4.262, 10.527], [1.986, 6.547, 9.778], [6.238, 7.031, 6.111], [10.608, 8.501, 3.07], [8.786, 6.441, 5.923], [4.705, 1.465, 0.077], [8.812, 3.819, 8.834], [6.461, 4.786, 8.282], [0.374, 10.248, 5.955], [4.995, 9.65, 6.642], [7.71, 4.085, 2.392], [3.121, 1.682, 2.177], [0.227, 9.797, 8.923], [0.715, 3.611, 9.027], [8.685, 6.388, 1.362], [0.834, 5.459, 7.156], [3.646, 4.873, 2.321], [5.833, 2.167, 2.384], [6.271, 10.344, 9.683], [7.658, 2.312, 4.342], [2.809, 8.694, 5.134], [1.678, 2.036, 6.901], [9.511, 3.868, 5.565], [1.671, 2.004, 4.298]], "Si": [[7.971, 3.337, 5.559], [1.755, 1.176, 2.909], [9.8, 1.334, 1.19], [6.903, 8.87, 9.944], [9.95, 9.379, 10.154], [4.619, 1.34, 1.676], [10.036, 2.841, 9.207], [8.295, 5.559, 2.715], [2.631, 2.128, 5.591], [7.319, 6.176, 5.31], [7.38, 2.521, 2.761], [5.641, 1.129, 9.5], [7.318, 3.407, 8.372], [4.051, 0.162, 7.111]], "Ta": [[10.516, 5.591, 5.563], [10.439, 7.119, 1.85], [4.547, 8.012, 5.731], [1.969, 4.99, 8.726], [3.027, 5.862, 0.702], [3.122, 4.861, 4.124], [0.829, 0.36, 7.589], [5.178, 6.181, 8.538], [1.057, 9.061, 4.609], [5.182, 8.649, 2.118]]}}, "structure_relaxed_by_dft": {"cubic_cell_side_angstrom": 10.696, "positions_angstrom": {"O": [[9.914, 10.608, 0.527], [3.761, 7.578, 1.615], [7.257, 6.415, 3.602], [0.433, 1.647, 2.091], [6.929, 4.583, 5.331], [1.695, 10.477, 3.443], [8.42, 1.483, 2.009], [3.521, 3.568, 5.515], [6.563, 8.461, 0.865], [1.299, 6.018, 1.579], [1.306, 5.118, 4.416], [3.692, 0.999, 5.704], [0.355, 7.487, 5.422], [4.087, 7.287, 7.457], [4.767, 10.42, 1.951], [4.802, 1.146, 8.128], [5.395, 8.469, 3.951], [2.611, 10.457, 7.776], [10.178, 1.522, 8.334], [9.766, 5.759, 3.423], [9.77, 2.51, 0.074], [3.891, 6.323, 4.809], [4.717, 6.012, 10.342], [10.562, 8.108, 0.279], [3.699, 4.868, 8.063], [7.477, 2.639, 6.915], [8.471, 8.997, 9.714], [6.306, 7.689, 9.022], [6.794, 2.252, 9.388], [2.771, 4.202, 10.47], [2.047, 6.518, 9.782], [6.215, 7.014, 6.061], [0.154, 8.381, 3.039], [8.735, 6.423, 5.89], [4.721, 1.507, 0.049], [8.826, 3.821, 8.781], [6.452, 4.736, 8.302], [0.307, 10.26, 5.953], [4.944, 9.666, 6.603], [7.758, 4.053, 2.41], [3.137, 1.681, 2.124], [0.198, 9.751, 8.892], [0.727, 3.655, 9.128], [8.72, 6.337, 1.319], [0.808, 5.433, 7.142], [3.599, 4.794, 2.37], [5.851, 2.129, 2.368], [6.232, 10.308, 9.722], [7.655, 2.281, 4.34], [2.799, 8.67, 5.144], [1.59, 2.022, 6.832], [9.477, 3.901, 5.554], [1.809, 2.284, 4.211]], "Si": [[7.948, 3.331, 5.536], [1.766, 1.292, 2.92], [9.818, 1.372, 1.191], [6.893, 8.844, 9.983], [9.966, 9.383, 10.17], [4.631, 1.321, 1.641], [10.051, 2.873, 9.233], [8.302, 5.556, 2.68], [2.627, 2.209, 5.616], [7.286, 6.16, 5.235], [7.4, 2.493, 2.757], [5.658, 1.104, 9.492], [7.336, 3.375, 8.353], [4.031, 0.201, 7.079]], "Ta": [[10.465, 5.626, 5.561], [10.494, 7.028, 1.82], [4.555, 7.999, 5.759], [1.965, 5.027, 8.701], [3.07, 5.721, 0.71], [3.089, 4.847, 4.189], [0.798, 0.346, 7.583], [5.2, 6.15, 8.566], [1.063, 9.045, 4.648], [5.154, 8.622, 2.133]]}}, "run_times": ["a learned potential's quench at 7 K/ps in LAMMPS, 4 melts to a run, 4 runs (397 to 404 atoms): 3,228 to 3,266 s each on 4 vCPUs (AMD EPYC).", "a learned potential's quench of 6 small cells in LAMMPS (80 atoms): 157 s on 4 vCPUs (AMD EPYC).", "r²SCAN relaxation, 6 runs (77 to 80 atoms): 28 to 156 s each on 16 vCPUs (AMD EPYC, Intel Xeon).", "r²SCAN single point, 6 runs (77 to 80 atoms): 6 to 24 s each on 16 vCPUs (AMD EPYC, Intel Xeon).", "HSE06 single point, 6 runs (77 to 80 atoms): 13 to 35 s each on 16 vCPUs (AMD EPYC, Intel Xeon)."]}